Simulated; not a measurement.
{"material": "amorphous Al₆₂Mg₁₇La₁₅Si₆ oxide", "family": "silicate, aluminate and oxynitride glasses", "design": {"Al": 62, "Mg": 17, "Sr": 0, "La": 15, "Y": 0, "Sc": 0, "Ta": 0, "Ti": 0, "nitrogen": 0}, "nominal_atomic_percent": {"Al": 25.36, "Mg": 6.95, "La": 6.13, "Si": 2.45, "O": 59.1}, "method": "One small cell of this glass, which a learned potential quenched from the melt. r²SCAN in the DFT code relaxed the atoms without spin, in a cell whose volume the potential had set, and HSE06 was run on the result. A gap lies between a cell's highest filled and lowest empty levels at Γ, so tail and defect states count. The formation energy is from the elements' crystals and O₂ and N₂ molecules, with no correction. The quench is many orders of magnitude faster than any real melt's, and the glass has no hydrogen or pores, so a deposited film may be denser or lighter. This composition may crystallise or unmix when it is really melted.", "check_against_measurements": "None of these values has been checked against measurements.", "atoms_in_the_cell": {"Al": 21, "La": 5, "Mg": 6, "O": 49, "Si": 2}, "shows_crystalline_order": false, "formation_energy_ev_per_atom": -3.177, "r2scan_gap_ev": 4.182, "hse06_gap_ev": 5.22, "relaxation": {"converged": true, "steps": 5, "energy_change_ev": -0.063, "largest_force_left_ev_per_angstrom": 0.055}, "structure_from_the_learned_potential": {"cubic_cell_side_angstrom": 10.185, "positions_angstrom": {"Al": [[5.554, 7.163, 6.713], [3.254, 4.851, 0.53], [8.333, 3.89, 0.397], [7.553, 9.404, 7.475], [0.243, 8.621, 6.672], [5.914, 9.367, 4.449], [4.218, 1.772, 4.323], [3.971, 2.229, 7.245], [8.13, 2.212, 7.525], [1.982, 3.535, 5.187], [5.397, 4.771, 8.493], [9.807, 1.369, 1.919], [7.408, 9.414, 2.067], [6.079, 3.988, 5.67], [6.518, 7.302, 9.658], [0.893, 3.01, 9.837], [1.411, 6.276, 5.07], [8.999, 6.942, 1.515], [4.684, 9.114, 1.204], [1.008, 1.363, 7.208], [5.656, 3.705, 2.439]], "La": [[8.877, 4.146, 3.81], [4.19, 6.678, 3.46], [9.251, 5.253, 7.41], [1.73, 9.75, 3.789], [5.981, 1.566, 10.016]], "Mg": [[3.497, 9.374, 6.52], [2.643, 0.216, 9.419], [3.44, 7.179, 8.987], [2.923, 1.918, 1.819], [8.47, 0.623, 4.852], [9.408, 9.106, 9.957]], "O": [[6.691, 5.561, 9.359], [5.074, 3.056, 8.328], [0.263, 7.909, 1.172], [4.278, 0.064, 4.786], [9.406, 1.873, 3.571], [8.808, 5.229, 1.499], [8.251, 6.392, 5.307], [2.895, 8.479, 1.949], [4.475, 4.834, 1.808], [4.891, 7.722, 0.069], [0.692, 6.923, 6.608], [4.014, 7.703, 7.277], [5.655, 5.339, 6.774], [9.631, 8.835, 5.011], [8.832, 0.061, 1.285], [4.749, 2.231, 2.732], [6.672, 7.915, 7.941], [3.9, 0.492, 0.692], [4.815, 2.71, 5.705], [2.25, 6.238, 0.846], [2.495, 2.189, 4.097], [5.578, 7.696, 5.077], [2.392, 3.325, 0.558], [6.345, 9.729, 0.686], [9.734, 2.789, 0.847], [0.392, 4.346, 8.848], [7.058, 9.766, 5.867], [3.822, 0.621, 7.865], [1.285, 0.802, 1.9], [6.307, 4.358, 3.954], [9.533, 1.544, 6.658], [7.101, 0.171, 3.499], [9.249, 8.938, 7.942], [3.868, 5.279, 9.137], [7.328, 0.793, 8.239], [1.478, 9.915, 6.541], [7.631, 3.359, 6.21], [5.434, 8.624, 2.754], [2.4, 7.735, 4.61], [6.931, 3.266, 1.315], [1.127, 1.443, 8.971], [8.025, 7.724, 0.282], [8.073, 3.288, 8.921], [2.743, 5.085, 4.783], [0.408, 4.356, 5.418], [2.043, 8.505, 9.595], [0.099, 6.53, 3.773], [2.267, 2.595, 6.713], [8.255, 7.841, 2.916]], "Si": [[9.016, 7.423, 4.346], [1.854, 7.789, 0.881]]}}, "structure_relaxed_by_dft": {"cubic_cell_side_angstrom": 10.185, "positions_angstrom": {"Al": [[5.539, 7.161, 6.696], [3.271, 4.85, 0.526], [8.334, 3.889, 0.408], [7.534, 9.394, 7.475], [0.234, 8.623, 6.66], [5.915, 9.366, 4.439], [4.196, 1.766, 4.324], [3.962, 2.232, 7.257], [8.121, 2.196, 7.544], [1.968, 3.536, 5.191], [5.394, 4.766, 8.49], [9.817, 1.379, 1.92], [7.41, 9.432, 2.072], [6.065, 3.98, 5.678], [6.526, 7.282, 9.648], [0.901, 3.027, 9.841], [1.41, 6.275, 5.082], [9.019, 6.948, 1.511], [4.698, 9.107, 1.185], [0.994, 1.367, 7.214], [5.662, 3.703, 2.452]], "La": [[8.87, 4.152, 3.806], [4.179, 6.706, 3.436], [9.224, 5.272, 7.439], [1.675, 9.732, 3.77], [5.994, 1.559, 10.037]], "Mg": [[3.476, 9.372, 6.501], [2.649, 0.222, 9.417], [3.453, 7.173, 8.977], [2.934, 1.904, 1.812], [8.458, 0.642, 4.858], [9.411, 9.122, 9.954]], "O": [[6.704, 5.546, 9.346], [5.071, 3.052, 8.337], [0.283, 7.928, 1.18], [4.261, 0.056, 4.769], [9.425, 1.868, 3.579], [8.82, 5.238, 1.496], [8.251, 6.408, 5.308], [2.898, 8.489, 1.956], [4.5, 4.833, 1.796], [4.903, 7.701, 0.069], [0.672, 6.928, 6.603], [4.005, 7.708, 7.267], [5.646, 5.338, 6.772], [9.628, 8.845, 4.991], [8.842, 0.062, 1.299], [4.752, 2.227, 2.74], [6.667, 7.898, 7.93], [3.918, 0.488, 0.677], [4.798, 2.699, 5.706], [2.271, 6.241, 0.854], [2.475, 2.182, 4.095], [5.58, 7.696, 5.06], [2.414, 3.315, 0.551], [6.358, 9.719, 0.684], [9.752, 2.807, 0.863], [0.395, 4.376, 8.872], [7.048, 9.781, 5.872], [3.815, 0.617, 7.854], [1.291, 0.795, 1.885], [6.302, 4.356, 3.97], [9.52, 1.534, 6.665], [7.1, 0.187, 3.502], [9.238, 8.937, 7.928], [3.867, 5.28, 9.129], [7.331, 0.773, 8.26], [1.46, 9.92, 6.54], [7.61, 3.335, 6.222], [5.443, 8.632, 2.742], [2.398, 7.751, 4.64], [6.958, 3.255, 1.352], [1.12, 1.452, 8.977], [8.052, 7.705, 0.251], [8.081, 3.271, 8.935], [2.732, 5.081, 4.777], [0.386, 4.36, 5.409], [2.076, 8.504, 9.608], [0.11, 6.534, 3.768], [2.254, 2.601, 6.722], [8.265, 7.85, 2.909]], "Si": [[9.024, 7.419, 4.335], [1.871, 7.79, 0.883]]}}, "run_times": ["a learned potential's quench at 7 K/ps in LAMMPS, 4 melts to a run, 4 runs (399 to 401 atoms): 4,448 to 5,209 s each on 4 vCPUs (AMD EPYC).", "a learned potential's quench of 6 small cells in LAMMPS (83 atoms): 197 s on 4 vCPUs (AMD EPYC).", "r²SCAN relaxation, 6 runs (81 to 83 atoms): 19 to 44 s each on 16 vCPUs (AMD EPYC, Intel Xeon).", "r²SCAN single point, 6 runs (81 to 83 atoms): 6 to 12 s each on 16 vCPUs (AMD EPYC, Intel Xeon).", "HSE06 single point, 6 runs (81 to 83 atoms): 13 to 32 s each on 16 vCPUs (AMD EPYC, Intel Xeon)."]}